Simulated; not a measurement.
{"material": "F-43m DyNiSb(100) on P3₁21 Te(10-10)", "family": "junctions of semiconductors and insulators", "design": {"substrate": "Te", "film": "DyNiSb", "fit": 1}, "method": "One abrupt interface between two stoichiometric slabs in vacuum, at 0 K, with the film strained to the substrate. Indices are on the axes of each space group's standard setting. Each crystal was relaxed beforehand in r²SCAN+rVV10 in VASP. The learned potential PET-MAD ranked its faces and endings, and with D3 chose the arrangement, and but for magnetic metals and some other magnets set the film's thinning and inner displacements and each slab's far face, which DFT holds as they are. r²SCAN+rVV10 in our DFT code (PAW, 480 eV, dipole correction) relaxed up to 6 Å on each side of the interface, and the same atoms of each slab alone, for up to three pairs of endings. The values are those of the pair with the highest work of separation less the cost of its two cuts, which is the potential's less what the bare slabs gain in DFT. Band edges are those of the unstrained bulk crystals in HSE06, plus any spin–orbit shift from r²SCAN in VASP, lined up by the atoms' potentials in each slab's middle, and followed to the interface along any field there.", "check_against_measurements": {"summary": "The valence offsets were compared with published measurements on 103 pairs, whatever face was measured, and the conduction offsets on 40, many of them derived from measured gaps. They were 0.91 and 0.93 eV off (root mean square). Half of the valence offsets were within 0.38 eV, but 19 missed by over 1 eV, and the worst by 3.9 eV. Sorted afterwards, those with a face that is said to be made neutral by a partly filled plane, or with a warning of a field, did no better than predicting no change, and those with a gap of over 6 eV were about 1.2 eV off. The work and the dipole are unchecked. About a fifth of the library was added after this comparison: most of its magnets, ordered alloys and semimetals, every crystal of over 24 atoms, and those with Pr, Nd or a noble gas.", "properties": {"valence offset": {"bar": "missed, with a mean error in a change of 0.92 eV, against a bar of 0.35 and 1.76 for predicting no change", "least_change_taken_as_resolved": "0.95 eV"}, "conduction offset": {"bar": "missed, with a mean error in a change of 0.70 eV, against a bar of 0.35 and 1.42 for predicting no change", "least_change_taken_as_resolved": "0.95 eV"}}}, "known_limit": "Where our DFT code holds a lanthanide's 4f shell in the core, it uses pslibrary's PAW files with an added f projector. That projector was set by agreement with VASP, so a repeat in VASP isn't wholly independent.", "warnings": ["The 4f electrons of Dy are held in the core, as for a trivalent atom, by pslibrary's PAW files with an added f projector that was set by agreement with VASP.", "Nothing tests how far the two crystals would react in time, or whether this interface could be grown. Other faces, endings or oxygen contents can give very different values."], "caution": "Some of these results are doubtful; see the notes after them.", "substrate": {"formula": "Te", "space_group": "P3_121", "lattice_lengths_A": [4.467, 4.467, 5.95], "face": "(10-10)", "cells_in_the_ending": 1, "outer_planes_before_relaxing": "Te, Te at 1.0 Å, Te at 2.1 Å", "hse06_gap_eV": 0.41, "r2scan_rvv10_gap_without_spin_orbit_coupling_eV": 0.34, "spin_orbit_coupling_included": true, "bare_ionisation_energy_eV": 4.7, "bare_electron_affinity_eV": 4.29}, "film": {"formula": "DyNiSb", "space_group": "F-43m", "lattice_lengths_A": [6.294, 6.294, 6.294], "face": "(100)", "cells_in_the_ending": 2, "outer_planes_before_relaxing": "Ni, Dy₂Sb₂ at 1.6 Å", "on_the_relaxed_bare_face": "each element's outermost atom lies at a depth of 0.0 Å for Ni, 1.1 Å for Sb and 1.1 Å for Dy", "note": "The lattice lengths are the unstrained crystal's, and the bare levels the strained film's.", "hse06_gap_eV": 0.43, "r2scan_rvv10_gap_without_spin_orbit_coupling_eV": 0.41, "spin_orbit_coupling_included": true, "bare_ionisation_energy_eV": 3.9, "bare_electron_affinity_eV": 3.47}, "fit": "8 cells of DyNiSb(100) on 6 of Te(10-10), with [011] along [1-210], in 159.5 Å² and 276 atoms; the film is strained by +0.4% and +0.3% in the plane and +0.0% along its normal", "values": {"valence_offset_eV": 0.04, "conduction_offset_eV": 0.06, "work_of_separation_J_per_m2": 1.29, "shortest_distance_across_A": 2.4, "interface_dipole_eV": -0.76, "alignment": "between types I and II, as the two valence edges are nearly level"}, "standard_errors": {}, "definitions": {"valence_offset_eV": "The film's valence edge less the substrate's.", "conduction_offset_eV": "The film's conduction edge less the substrate's.", "work_of_separation_J_per_m2": "The energy to part the interface into two relaxed slabs, with the film still strained.", "shortest_distance_across_A": "The shortest distance between an atom of the substrate and one of the film.", "interface_dipole_eV": "How far joining raises the film's levels against the substrate's, from where a common vacuum level puts them."}, "search": ["the learned potential PET-MAD, with D3's dispersion, relaxed 32 placings, and has a work of separation of 1.36 J/m² for this one", "Te ends, before relaxing and in one cell of its face, in Te, Te at 1.0 Å, Te at 2.1 Å", "DyNiSb(100) is made neutral by a partly filled outer plane, and ends, before relaxing and in 2 cells of its face, in Ni, Dy₂Sb₂ at 1.6 Å", "the potential has no spin, and was given Y in place of Dy"], "other_endings": [], "bonding": "shortest distance across 2.40 Å (Ni–Te, the film's atom first); contacts within 1.17 times their covalent radii and 0.7 Å of both atoms' shortest: Ni–Te 6.3 per nm² at 2.40–2.72 Å, Sb–Te 1.3 per nm² at 2.94–3.07 Å, Dy–Te 3.8 per nm² at 3.03–3.41 Å", "structure": {"cell_A": [[8.933, 0.0, 0.0], [0.0, 17.851, 0.0], [0.0, 0.0, 57.6]], "symbols": "Te Te Te Te Te Te Te Te Te Te Te Te Te Te Te Te Te Te Te Te Te Te Te Te Te Te Te Te Te Te Te Te Te Te Te Te Te Te Te Te Te Te Te Te Te Te Te Te Te Te Te Te Te Te Te Te Te Te Te Te Te Te Te Te Te Te Te Te Te Te Te Te Te Te Te Te Te Te Te Te Te Te Te Te Te Te Te Te Te Te Te Te Te Te Te Te Te Te Te Te Te Te Te Te Te Te Te Te Ni Dy Sb Dy Sb Ni Ni Dy Sb Dy Sb Ni Ni Dy Sb Dy Sb Ni Ni Dy Sb Dy Sb Ni Ni Dy Sb Dy Sb Ni Ni Dy Sb Dy Sb Ni Ni Dy Sb Dy Sb Ni Ni Dy Sb Dy Sb Ni Ni Dy Sb Dy Sb Ni Ni Dy Sb Dy Sb Ni Ni Dy Sb Dy Sb Ni Ni Dy Sb Dy Sb Ni Ni Dy Sb Dy Sb Ni Ni Dy Sb Dy Sb Ni Ni Dy Sb Dy Sb Ni Ni Dy Sb Dy Sb Ni Ni Dy Sb Dy Sb Ni Ni Dy Sb Dy Sb Ni Ni Dy Sb Dy Sb Ni Ni Dy Sb Dy Sb Ni Ni Dy Sb Dy Sb Ni Ni Dy Sb Dy Sb Ni Ni Dy Sb Dy Sb Ni Ni Dy Sb Dy Sb Ni Ni Dy Sb Dy Sb Ni Ni Dy Sb Dy Sb Ni Ni Dy Sb Dy Sb Ni Ni Dy Sb Dy Sb Ni", "substrate_atoms": 108, "positions_from_the_learned_potential_A": [[2.75, 17.74, 6.61], [1.07, 1.9, 7.52], [2.82, 3.88, 8.63], [0.57, 17.84, 10.53], [3.28, 1.98, 11.54], [0.59, 3.97, 12.57], [2.83, 0.0, 14.38], [1.05, 1.98, 15.41], [2.83, 3.97, 16.43], [0.59, 0.0, 18.25], [3.28, 1.98, 19.28], [0.59, 3.97, 20.3], [2.83, 0.0, 22.12], [1.05, 1.98, 23.14], [2.8, 3.99, 24.19], [0.49, 0.17, 25.86], [3.38, 1.12, 28.27], [0.41, 3.8, 27.86], [2.75, 5.84, 6.61], [1.07, 7.85, 7.52], [2.82, 9.83, 8.63], [0.57, 5.94, 10.53], [3.28, 7.93, 11.54], [0.59, 9.92, 12.57], [2.83, 5.95, 14.38], [1.05, 7.93, 15.41], [2.83, 9.92, 16.43], [0.59, 5.95, 18.25], [3.28, 7.93, 19.28], [0.59, 9.92, 20.3], [2.83, 5.95, 22.12], [1.05, 7.93, 23.14], [2.8, 9.92, 24.19], [0.54, 6.1, 26.2], [3.71, 8.02, 27.4], [1.18, 9.85, 28.4], [2.75, 11.79, 6.61], [1.07, 13.8, 7.52], [2.82, 15.78, 8.63], [0.57, 11.89, 10.53], [3.28, 13.88, 11.54], [0.59, 15.87, 12.57], [2.83, 11.9, 14.38], [1.05, 13.88, 15.41], [2.83, 15.87, 16.43], [0.59, 11.9, 18.25], [3.28, 13.88, 19.28], [0.59, 15.87, 20.3], [2.83, 11.9, 22.12], [1.05, 13.88, 23.14], [2.8, 15.87, 24.18], [0.46, 11.9, 25.96], [2.85, 13.56, 26.92], [0.74, 16.12, 27.93], [7.22, 17.74, 6.61], [5.54, 1.9, 7.52], [7.28, 3.88, 8.63], [5.04, 17.84, 10.53], [7.75, 1.98, 11.54], [5.06, 3.97, 12.57], [7.29, 0.0, 14.38], [5.52, 1.98, 15.41], [7.29, 3.97, 16.43], [5.06, 0.0, 18.25], [7.75, 1.98, 19.28], [5.06, 3.97, 20.3], [7.29, 0.0, 22.12], [5.52, 1.98, 23.14], [7.29, 3.98, 24.17], [4.93, 17.85, 26.02], [7.37, 1.86, 26.94], [4.98, 3.82, 27.83], [7.22, 5.84, 6.61], [5.54, 7.85, 7.52], [7.28, 9.83, 8.63], [5.04, 5.94, 10.53], [7.75, 7.93, 11.54], [5.06, 9.92, 12.57], [7.29, 5.95, 14.38], [5.52, 7.93, 15.41], [7.29, 9.92, 16.43], [5.06, 5.95, 18.25], [7.75, 7.93, 19.28], [5.06, 9.92, 20.3], [7.29, 5.95, 22.12], [5.52, 7.93, 23.14], [7.28, 9.94, 24.18], [5.56, 6.2, 26.48], [7.95, 8.08, 27.45], [5.66, 10.68, 28.27], [7.22, 11.79, 6.61], [5.54, 13.8, 7.52], [7.28, 15.78, 8.63], [5.04, 11.89, 10.53], [7.75, 13.88, 11.54], [5.06, 15.87, 12.57], [7.29, 11.9, 14.38], [5.52, 13.88, 15.41], [7.29, 15.87, 16.43], [5.06, 11.9, 18.25], [7.75, 13.88, 19.28], [5.06, 15.87, 20.3], [7.29, 11.9, 22.12], [5.52, 13.88, 23.14], [7.31, 15.84, 24.19], [4.88, 12.01, 25.88], [7.93, 13.52, 27.72], [4.72, 15.75, 27.97], [4.8, 14.57, 50.99], [4.8, 12.26, 49.82], [2.58, 14.57, 49.86], [4.8, 16.89, 49.82], [2.56, 1.19, 49.86], [7.03, 16.8, 48.25], [2.57, 16.8, 48.25], [2.56, 1.18, 46.69], [4.8, 16.81, 46.68], [7.04, 1.18, 46.69], [0.34, 16.79, 46.68], [4.8, 14.57, 45.12], [4.8, 1.18, 45.12], [4.8, 12.34, 43.54], [7.03, 1.18, 43.54], [4.8, 16.8, 43.54], [2.57, 1.18, 43.54], [7.03, 16.8, 41.97], [2.57, 16.8, 41.97], [7.03, 14.57, 40.4], [4.8, 16.8, 40.4], [2.57, 14.57, 40.4], [0.33, 16.8, 40.4], [4.8, 14.57, 38.82], [4.8, 1.18, 38.82], [4.8, 12.34, 37.25], [7.03, 1.18, 37.25], [4.8, 16.8, 37.25], [2.57, 1.18, 37.25], [7.03, 16.8, 35.67], [2.57, 16.8, 35.67], [7.04, 14.55, 34.13], [4.82, 16.79, 34.08], [2.57, 14.58, 34.11], [0.31, 16.79, 34.07], [4.8, 14.56, 32.52], [4.8, 1.2, 32.54], [0.15, 16.79, 30.85], [2.58, 14.7, 30.99], [5.06, 16.82, 30.86], [2.53, 1.0, 31.14], [2.77, 16.81, 29.38], [4.8, 5.64, 50.99], [4.8, 3.33, 49.82], [2.58, 5.65, 49.86], [4.8, 7.97, 49.82], [2.56, 10.11, 49.86], [7.03, 7.88, 48.25], [2.57, 7.88, 48.25], [2.56, 10.11, 46.69], [4.8, 7.88, 46.68], [7.04, 10.11, 46.69], [0.34, 7.87, 46.68], [4.8, 5.64, 45.12], [4.8, 10.1, 45.12], [4.8, 3.41, 43.54], [7.03, 10.1, 43.54], [4.8, 7.87, 43.54], [2.57, 10.1, 43.54], [7.03, 7.87, 41.97], [2.57, 7.87, 41.97], [7.03, 5.64, 40.4], [4.8, 7.87, 40.4], [2.57, 5.64, 40.4], [0.33, 7.87, 40.4], [4.8, 5.64, 38.82], [4.8, 10.1, 38.82], [4.8, 3.41, 37.25], [7.03, 10.1, 37.25], [4.8, 7.87, 37.25], [2.57, 10.1, 37.25], [7.03, 7.87, 35.67], [2.57, 7.87, 35.67], [7.02, 5.64, 34.08], [4.82, 7.87, 34.04], [2.56, 5.66, 34.09], [0.31, 7.88, 34.06], [4.79, 5.67, 32.45], [4.82, 10.09, 32.55], [0.08, 7.87, 30.73], [2.56, 5.79, 30.94], [5.0, 7.89, 30.67], [2.6, 9.97, 31.17], [2.54, 7.99, 29.56], [0.33, 1.18, 50.99], [0.34, 16.72, 49.82], [7.04, 1.19, 49.86], [0.34, 3.5, 49.82], [7.03, 5.65, 49.86], [2.57, 3.41, 48.25], [7.03, 3.41, 48.25], [7.03, 5.64, 46.69], [0.33, 3.42, 46.68], [2.57, 5.64, 46.69], [4.8, 3.4, 46.68], [0.33, 1.18, 45.12], [0.33, 5.64, 45.12], [0.33, 16.8, 43.54], [2.57, 5.64, 43.54], [0.33, 3.41, 43.54], [7.03, 5.64, 43.54], [2.57, 3.41, 41.97], [7.03, 3.41, 41.97], [2.57, 1.18, 40.4], [0.33, 3.41, 40.4], [7.03, 1.18, 40.4], [4.8, 3.41, 40.4], [0.33, 1.18, 38.82], [0.33, 5.64, 38.82], [0.33, 16.8, 37.25], [2.57, 5.64, 37.25], [0.33, 3.41, 37.25], [7.03, 5.64, 37.25], [2.57, 3.41, 35.67], [7.03, 3.41, 35.67], [2.57, 1.18, 34.16], [0.34, 3.42, 34.09], [7.02, 1.2, 34.11], [4.78, 3.43, 34.06], [0.31, 1.18, 32.54], [0.33, 5.67, 32.5], [4.64, 3.38, 30.8], [7.06, 1.33, 30.95], [0.51, 3.44, 30.89], [7.02, 5.5, 30.94], [7.14, 3.36, 29.18], [0.33, 10.11, 50.99], [0.34, 7.79, 49.82], [7.04, 10.11, 49.86], [0.34, 12.43, 49.82], [7.03, 14.57, 49.86], [2.57, 12.34, 48.25], [7.03, 12.34, 48.25], [7.03, 14.57, 46.69], [0.33, 12.35, 46.68], [2.57, 14.57, 46.69], [4.8, 12.33, 46.68], [0.33, 10.1, 45.12], [0.33, 14.57, 45.12], [0.33, 7.87, 43.54], [2.57, 14.57, 43.54], [0.33, 12.34, 43.54], [7.03, 14.57, 43.54], [2.57, 12.34, 41.97], [7.03, 12.34, 41.97], [2.57, 10.1, 40.4], [0.33, 12.34, 40.4], [7.03, 10.1, 40.4], [4.8, 12.34, 40.4], [0.33, 10.1, 38.82], [0.33, 14.57, 38.82], [0.33, 7.87, 37.25], [2.57, 14.57, 37.25], [0.33, 12.34, 37.25], [7.03, 14.57, 37.25], [2.57, 12.34, 35.67], [7.03, 12.34, 35.67], [2.57, 10.09, 34.18], [0.36, 12.33, 34.04], [7.04, 10.11, 34.17], [4.78, 12.33, 34.07], [0.35, 10.11, 32.55], [0.35, 14.54, 32.49], [4.58, 12.32, 30.83], [7.05, 10.23, 31.15], [0.56, 12.29, 30.69], [7.04, 14.42, 31.05], [7.01, 12.29, 29.57]], "relaxed_positions_A": [[2.75, 17.74, 6.61], [1.07, 1.9, 7.52], [2.82, 3.88, 8.63], [0.57, 17.84, 10.53], [3.28, 1.98, 11.54], [0.59, 3.97, 12.57], [2.83, 0.0, 14.38], [1.05, 1.98, 15.41], [2.83, 3.97, 16.43], [0.59, 0.0, 18.25], [3.28, 1.98, 19.28], [0.59, 3.97, 20.3], [2.83, 0.0, 22.12], [1.05, 1.98, 23.14], [2.82, 3.99, 24.17], [0.48, 0.2, 25.89], [3.37, 1.16, 28.35], [0.46, 3.78, 27.9], [2.75, 5.84, 6.61], [1.07, 7.85, 7.52], [2.82, 9.83, 8.63], [0.57, 5.94, 10.53], [3.28, 7.93, 11.54], [0.59, 9.92, 12.57], [2.83, 5.95, 14.38], [1.05, 7.93, 15.41], [2.83, 9.92, 16.43], [0.59, 5.95, 18.25], [3.28, 7.93, 19.28], [0.59, 9.92, 20.3], [2.83, 5.95, 22.12], [1.05, 7.93, 23.14], [2.8, 9.93, 24.2], [0.62, 6.03, 26.16], [3.73, 8.04, 27.45], [1.21, 9.84, 28.44], [2.75, 11.79, 6.61], [1.07, 13.8, 7.52], [2.82, 15.78, 8.63], [0.57, 11.89, 10.53], [3.28, 13.88, 11.54], [0.59, 15.87, 12.57], [2.83, 11.9, 14.38], [1.05, 13.88, 15.41], [2.83, 15.87, 16.43], [0.59, 11.9, 18.25], [3.28, 13.88, 19.28], [0.59, 15.87, 20.3], [2.83, 11.9, 22.12], [1.05, 13.88, 23.14], [2.79, 15.88, 24.19], [0.4, 11.83, 25.93], [2.71, 13.43, 26.83], [0.72, 16.17, 27.96], [7.22, 17.74, 6.61], [5.54, 1.9, 7.52], [7.28, 3.88, 8.63], [5.04, 17.84, 10.53], [7.75, 1.98, 11.54], [5.06, 3.97, 12.57], [7.29, 0.0, 14.38], [5.52, 1.98, 15.41], [7.29, 3.97, 16.43], [5.06, 0.0, 18.25], [7.75, 1.98, 19.28], [5.06, 3.97, 20.3], [7.29, 0.0, 22.12], [5.52, 1.98, 23.14], [7.29, 3.97, 24.17], [4.96, 17.81, 26.14], [7.34, 1.87, 26.92], [5.02, 3.88, 27.83], [7.22, 5.84, 6.61], [5.54, 7.85, 7.52], [7.28, 9.83, 8.63], [5.04, 5.94, 10.53], [7.75, 7.93, 11.54], [5.06, 9.92, 12.57], [7.29, 5.95, 14.38], [5.52, 7.93, 15.41], [7.29, 9.92, 16.43], [5.06, 5.95, 18.25], [7.75, 7.93, 19.28], [5.06, 9.92, 20.3], [7.29, 5.95, 22.12], [5.52, 7.93, 23.14], [7.29, 9.94, 24.17], [5.43, 6.17, 26.29], [8.08, 7.99, 27.48], [5.78, 10.67, 28.25], [7.22, 11.79, 6.61], [5.54, 13.8, 7.52], [7.28, 15.78, 8.63], [5.04, 11.89, 10.53], [7.75, 13.88, 11.54], [5.06, 15.87, 12.57], [7.29, 11.9, 14.38], [5.52, 13.88, 15.41], [7.29, 15.87, 16.43], [5.06, 11.9, 18.25], [7.75, 13.88, 19.28], [5.06, 15.87, 20.3], [7.29, 11.9, 22.12], [5.52, 13.88, 23.14], [7.3, 15.85, 24.16], [4.84, 11.97, 25.88], [7.95, 13.5, 27.76], [4.62, 15.72, 28.03], [4.8, 14.56, 50.99], [4.8, 12.25, 49.81], [2.58, 14.56, 49.86], [4.8, 16.88, 49.81], [2.56, 1.17, 49.86], [7.03, 16.79, 48.24], [2.57, 16.79, 48.24], [2.56, 1.17, 46.68], [4.8, 16.8, 46.68], [7.04, 1.17, 46.68], [0.33, 16.78, 46.68], [4.8, 14.56, 45.11], [4.8, 1.17, 45.11], [4.8, 12.32, 43.54], [7.03, 1.17, 43.54], [4.8, 16.79, 43.54], [2.57, 1.17, 43.54], [7.03, 16.79, 41.96], [2.57, 16.79, 41.96], [7.03, 14.56, 40.39], [4.8, 16.79, 40.39], [2.57, 14.56, 40.39], [0.33, 16.79, 40.39], [4.8, 14.56, 38.81], [4.8, 1.17, 38.81], [4.8, 12.32, 37.24], [7.03, 1.17, 37.24], [4.8, 16.79, 37.24], [2.57, 1.17, 37.24], [7.03, 16.79, 35.67], [2.57, 16.79, 35.67], [7.05, 14.54, 34.13], [4.82, 16.79, 34.08], [2.57, 14.57, 34.11], [0.32, 16.78, 34.08], [4.81, 14.55, 32.53], [4.79, 1.18, 32.53], [0.15, 16.78, 30.87], [2.6, 14.67, 31.0], [5.06, 16.81, 30.89], [2.53, 0.98, 31.16], [2.75, 16.8, 29.44], [4.8, 5.63, 50.99], [4.8, 3.32, 49.81], [2.58, 5.64, 49.86], [4.8, 7.95, 49.81], [2.56, 10.1, 49.86], [7.03, 7.87, 48.24], [2.57, 7.86, 48.24], [2.56, 10.1, 46.68], [4.8, 7.87, 46.68], [7.04, 10.1, 46.68], [0.33, 7.86, 46.68], [4.8, 5.63, 45.11], [4.8, 10.09, 45.11], [4.8, 3.4, 43.54], [7.03, 10.09, 43.54], [4.8, 7.86, 43.54], [2.57, 10.09, 43.54], [7.03, 7.86, 41.96], [2.57, 7.86, 41.96], [7.03, 5.63, 40.39], [4.8, 7.86, 40.39], [2.57, 5.63, 40.39], [0.33, 7.86, 40.39], [4.8, 5.63, 38.81], [4.8, 10.09, 38.81], [4.8, 3.4, 37.24], [7.03, 10.09, 37.24], [4.8, 7.86, 37.24], [2.57, 10.09, 37.24], [7.03, 7.86, 35.67], [2.57, 7.86, 35.67], [7.02, 5.62, 34.09], [4.82, 7.86, 34.04], [2.57, 5.65, 34.09], [0.31, 7.86, 34.05], [4.81, 5.64, 32.45], [4.81, 10.07, 32.55], [0.11, 7.86, 30.76], [2.56, 5.77, 30.97], [4.98, 7.87, 30.72], [2.59, 9.97, 31.17], [2.54, 7.94, 29.59], [0.33, 1.17, 50.99], [0.34, 16.71, 49.81], [7.04, 1.17, 49.86], [0.34, 3.49, 49.81], [7.03, 5.64, 49.86], [2.57, 3.4, 48.24], [7.03, 3.4, 48.24], [7.03, 5.63, 46.68], [0.33, 3.41, 46.68], [2.57, 5.63, 46.68], [4.8, 3.39, 46.68], [0.33, 1.17, 45.11], [0.33, 5.63, 45.11], [0.33, 16.79, 43.54], [2.57, 5.63, 43.54], [0.33, 3.4, 43.54], [7.03, 5.63, 43.54], [2.57, 3.4, 41.96], [7.03, 3.4, 41.96], [2.57, 1.17, 40.39], [0.33, 3.4, 40.39], [7.03, 1.17, 40.39], [4.8, 3.4, 40.39], [0.33, 1.17, 38.81], [0.33, 5.63, 38.81], [0.33, 16.79, 37.24], [2.57, 5.63, 37.24], [0.33, 3.4, 37.24], [7.03, 5.63, 37.24], [2.57, 3.4, 35.67], [7.03, 3.4, 35.67], [2.57, 1.17, 34.17], [0.35, 3.41, 34.09], [7.03, 1.19, 34.1], [4.78, 3.41, 34.06], [0.32, 1.16, 32.54], [0.31, 5.64, 32.5], [4.64, 3.36, 30.79], [7.06, 1.31, 30.95], [0.5, 3.43, 30.91], [7.02, 5.5, 30.95], [7.15, 3.33, 29.21], [0.33, 10.09, 50.99], [0.34, 7.78, 49.81], [7.04, 10.1, 49.86], [0.34, 12.42, 49.81], [7.03, 14.56, 49.86], [2.57, 12.33, 48.24], [7.03, 12.33, 48.24], [7.03, 14.56, 46.68], [0.33, 12.33, 46.68], [2.57, 14.56, 46.68], [4.8, 12.32, 46.68], [0.33, 10.09, 45.11], [0.33, 14.56, 45.11], [0.33, 7.86, 43.54], [2.57, 14.56, 43.54], [0.33, 12.32, 43.54], [7.03, 14.56, 43.54], [2.57, 12.32, 41.96], [7.03, 12.32, 41.96], [2.57, 10.09, 40.39], [0.33, 12.32, 40.39], [7.03, 10.09, 40.39], [4.8, 12.32, 40.39], [0.33, 10.09, 38.81], [0.33, 14.56, 38.81], [0.33, 7.86, 37.24], [2.57, 14.56, 37.24], [0.33, 12.32, 37.24], [7.03, 14.56, 37.24], [2.57, 12.32, 35.67], [7.03, 12.32, 35.67], [2.57, 10.08, 34.18], [0.36, 12.32, 34.05], [7.04, 10.1, 34.17], [4.78, 12.32, 34.07], [0.36, 10.09, 32.56], [0.35, 14.54, 32.5], [4.63, 12.3, 30.86], [7.05, 10.19, 31.15], [0.51, 12.3, 30.75], [7.04, 14.44, 31.07], [7.01, 12.31, 29.62]], "largest_force_eV_per_A": 0.051}, "notes_on_the_results": {"warnings": ["The slab of DyNiSb carries a field, by which its levels are put 0.14 eV higher at the interface than in its middle. The values are less sure for that.", "DyNiSb's bare levels, and so the dipole, are those of its partly filled plane, and may be far from a real surface's. So may the line-up, where the crystals hardly bond.", "The joined cell has next to no gap in r²SCAN, so the offsets depend on how the states there are filled.", "The joined cell has rearranged, moving an atom of Te in Te by 1.6 Å, and another search could end elsewhere."]}, "run_times": ["structure search with the learned potential PET-MAD and D3 (276 atoms): 309 s on 16 vCPUs (AMD EPYC).", "r²SCAN+rVV10 potentials and edges of a bulk crystal in our DFT code, 2 runs (3 atoms): 4 to 6 s each on 16 vCPUs (AMD EPYC).", "HSE06 band edges of a bulk crystal in our DFT code (3 atoms): 7 s on 16 vCPUs (AMD EPYC).", "HSE06 band edges of a bulk crystal in our DFT code (3 atoms): 20 s on 16 vCPUs (AMD EPYC).", "r²SCAN+rVV10 relaxation of a slab in our DFT code (276 atoms): 1,394 s on 60 vCPUs (Intel Xeon).", "r²SCAN+rVV10 single point of a slab in our DFT code (276 atoms): 1,257 s on 60 vCPUs (Intel Xeon).", "r²SCAN+rVV10 relaxation of a slab in our DFT code, 2 runs (108 to 168 atoms): 240 to 459 s each on 16 vCPUs (Intel Xeon).", "r²SCAN+rVV10 single point of a slab in our DFT code, 2 runs (108 to 168 atoms): 211 to 533 s each on 16 vCPUs (Intel Xeon).", "r²SCAN+rVV10 relaxation of a slab in our DFT code, with no result as it stopped with an error, 2 runs: 759 to 848 s each on 16 vCPUs (AMD EPYC, Intel Xeon)."]}